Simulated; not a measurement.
{"series": "Thermal ALD on tetragonal MoSi₂(112) from Mo(CO)6", "what_changes": "the co-reactant", "about": "These values are gathered from the members' own records, and the series may have further members that aren't given here. A pair of members is compared in the methods that have both. The methods disagree on it if two put it in opposite orders, each by more than any stated margin, and it's otherwise too close to tell if one is within that margin. Signs are counted likewise. A percentage is null where the mean size is within the margin. Agreement between methods doesn't show that they're right.", "quantities": [{"quantity": "the width of the film's window of self-limited growth up to 400 °C, in K (25 for each temperature in it)", "methods_and_checks": ["Our own mean-field simulations of thermal ALD on one face of the film, every 25 °C from 50 to 650 °C, with rate constants from plane-wave DFT: rev-vdW-DF2's structures and vibrations, and each functional's single points. Doses are 10 Pa of the precursor for 2 s and 100 Pa of each co-reactant for 10 s. optB88-vdW is close kin to rev-vdW-DF2, and RPBE has no dispersion, which can give a molecule a false barrier to landing. The model has only the film's own surface and buries free carbon only where a quantity says so, so it can miss the decomposition that ends a real window. It assumes that by-products never return, so that an uphill cycle can run, that a dose of Si or B limits itself, and that just one layer of a compound film can react in a cycle, and mixes freely. It also assumes that H and a co-reactant's own species don't crowd the precursor's, though in DFT's layers they do. Many windows rest on that, so a note gives rev-vdW-DF2's value with shared crowding where it differs. Each cycle has its own list of steps, whose choice can change a carbon-bearing precursor's growth hundreds of times, and decide whether there is any. A full layer can jam, since a step's products need their whole size in it, which can give a false lack of growth. Growth can be very sensitive to those sizes: making one residue 7% smaller cut one cycle's a hundredfold, and giving fragments that differ only in H their own sizes, in place of one, moved some onsets by over 200 K, in several functionals alike. Growth counts as the film's where it's near its composition, the precursor doesn't go on depositing with its residues, and no one foreign solid stays favoured, with over one atom a nm² of its foreign elements on the face, through all the doses (in unlimited growth, the precursor's) of the last cycle, or of most of the last ones where they swing. One usually is after some dose, so a real film may be impure. Growth doesn't count as self-limited where a longer dose of the precursor, or of a co-reactant with Al or Zn, was found to raise the deposit steeply, to several layers. All four functionals put every checked deposition from a halide, a carbonyl or RuO4 too far uphill, by about half of its enthalpy's mean size, so a lack of growth, or etching, may be false even where they agree. This model missed our pass mark against published processes (70% of each outcome right, and temperatures within 50 K, better than guessing their median and 75% in order). So did an earlier version, whose cases guided its changes. It ran at its own doses, on flat faces, and is fitted to no case, but wasn't built blind to any. Growth counted, self-limited or not, at any temperature that the paper tried, unless one foreign solid stayed favoured. The figures are rev-vdW-DF2's. Its new cases are too few for a pass. Of 6 processes that grew the metal, it grew it in 3, but all of those are just old cases with one more dose. In 6 that grew an oxide or a nitride, it grew no metal, but nothing else either. For 7 precursors, its temperatures of decomposition were a mean 219 K from the published ones (42% of the absolute temperature; +162 K with its sign), or 120 K (23%; +40 K) if their carbon can become graphite, against 85 K for guessing their median. Many of the published ones are only upper bounds, and one is disputed. On the old cases, which are no test of the changes, it grew the metal in 19 of the 24 that did (RPBE in 4, and rev-vdW-DF2 in 2 if every adsorbate crowds every other), and wrongly in 3 of the 11 that didn't. It was off by 78 K (16%; +58 K) in 18 lowest reported temperatures of growth, against 47 K for guessing, and by 267 K (50%; +255 K) in 8 of decomposition, or 126 K (24%; +37 K) with graphite, against 86 K. Temperatures outside 50 to 650 °C count as those ends, and without graphite 9 of the 15 precursors didn't decompose below 650 °C. Most of the processes that grew the metal burn the ligands of Ru, Rh or Ir, and none confirms the model's growth from a chloride, or of a silicide or an aluminide. The model also missed our pass mark on published processes for Co, Cu, Ni, Pt, W and four nitrides, with no silicide or aluminide among them. They were listed beforehand, but the model was then changed after runs on closely related cycles, and a few weren't calculated. In rev-vdW-DF2 it grew the metal in 13 of 15 that did (7 if every adsorbate crowds every other, and 4 in RPBE), though two of those were only a Cu precursor's own decomposition. The count stayed at 13 until more of nitrogen's steps were added, which made it 14, but that came after these results had been seen, so the gain is no test. It grew the metal in just 2 of 12 more that had been set aside as poorer tests. It grew a conducting nitride in 2 of 10 that did, and only from 450 °C. Of 28 that gave an oxide, another nitride or nothing, it wrongly grew the conductor in 11 (4 with that crowding), and nothing in 14. With O₂ or O₃ as the only co-reactant, all 12 processes of Co, Cu, Ni and W really gave oxides, but it gave the metal in 7. It was off by a mean 122 K (23% of the absolute temperature; +89 K with its sign) in 11 lowest reported temperatures of growth, most of all on the nitrides, against 79 K for guessing their median. In 11 temperatures of decomposition, many only bounds and none on Cu or Ni, it was off by 264 K (51%; +264 K), or 135 K (26%; +84 K) with graphite, against 66 K. Those figures count as 650 °C the 2 that didn't grow below that, and the 7 that didn't decompose (1 with graphite)."], "members": [{"member": "Si2Cl6 and then H2", "note": "The precursor's carbon has no sink in the model's main runs, so any that stays shuts the face, and limits the growth by assumption. A lack of deposition by the precursor alone, or a window's upper end, is therefore no sign that it's stable. In the other limit, if its carbon can also become graphite with no barrier, which may be too easy, the precursor alone still stops up to 650 °C in rev-vdW-DF2. Other residues, or fragments that don't reach bare C, can still shut the face, so that is no sign of stability either. ", "rev-vdW-DF2": 0.0, "r²SCAN+rVV10": 0.0, "optB88-vdW": 0.0, "RPBE": 0.0}, {"member": "Si2H6", "note": "The precursor's carbon has no sink in the model's main runs, so any that stays shuts the face, and limits the growth by assumption. A lack of deposition by the precursor alone, or a window's upper end, is therefore no sign that it's stable. In the other limit, if its carbon can also become graphite with no barrier, which may be too easy, the precursor alone still stops up to 650 °C in rev-vdW-DF2. Other residues, or fragments that don't reach bare C, can still shut the face, so that is no sign of stability either. Near or below the simulated amounts of Si*, DFT's layers rebuild the face or react, so their saturation is unsure, and a real face may go on reacting.", "rev-vdW-DF2": 0.0, "r²SCAN+rVV10": 0.0, "optB88-vdW": 0.0, "RPBE": 0.0}, {"member": "Si3H8", "note": "The precursor's carbon has no sink in the model's main runs, so any that stays shuts the face, and limits the growth by assumption. A lack of deposition by the precursor alone, or a window's upper end, is therefore no sign that it's stable. In the other limit, if its carbon can also become graphite with no barrier, which may be too easy, the precursor alone still stops up to 650 °C in rev-vdW-DF2. Other residues, or fragments that don't reach bare C, can still shut the face, so that is no sign of stability either. Near or below the simulated amounts of Si*, DFT's layers rebuild the face or react, so their saturation is unsure, and a real face may go on reacting.", "rev-vdW-DF2": 0.0, "r²SCAN+rVV10": 0.0, "optB88-vdW": 0.0, "RPBE": 0.0}, {"member": "SiCl4 and then H2", "note": "The precursor's carbon has no sink in the model's main runs, so any that stays shuts the face, and limits the growth by assumption. A lack of deposition by the precursor alone, or a window's upper end, is therefore no sign that it's stable. In the other limit, if its carbon can also become graphite with no barrier, which may be too easy, the precursor alone still stops up to 650 °C in rev-vdW-DF2. Other residues, or fragments that don't reach bare C, can still shut the face, so that is no sign of stability either.", "rev-vdW-DF2": 0.0, "r²SCAN+rVV10": 0.0, "optB88-vdW": 0.0, "RPBE": 0.0}, {"member": "SiH2I2", "note": "The precursor's carbon has no sink in the model's main runs, so any that stays shuts the face, and limits the growth by assumption. A lack of deposition by the precursor alone, or a window's upper end, is therefore no sign that it's stable. In the other limit, if its carbon can also become graphite with no barrier, which may be too easy, the precursor alone still stops up to 650 °C in rev-vdW-DF2. Other residues, or fragments that don't reach bare C, can still shut the face, so that is no sign of stability either. Near or below the simulated amounts of Si*, DFT's layers rebuild the face or react, so their saturation is unsure, and a real face may go on reacting.", "rev-vdW-DF2": 0.0, "r²SCAN+rVV10": 0.0, "optB88-vdW": 0.0, "RPBE": 0.0}, {"member": "SiH3CH3", "note": "The precursor's carbon has no sink in the model's main runs, so any that stays shuts the face, and limits the growth by assumption. A lack of deposition by the precursor alone, or a window's upper end, is therefore no sign that it's stable. In the other limit, if its carbon can also become graphite with no barrier, which may be too easy, the precursor alone still stops up to 650 °C in rev-vdW-DF2. Other residues, or fragments that don't reach bare C, can still shut the face, so that is no sign of stability either. Near or below the simulated amounts of CHC* and Si*, DFT's layers rebuild the face or react, so their saturation is unsure, and a real face may go on reacting.", "rev-vdW-DF2": 0.0, "r²SCAN+rVV10": 0.0, "optB88-vdW": 0.0, "RPBE": 0.0}, {"member": "SiH3Cl", "note": "The precursor's carbon has no sink in the model's main runs, so any that stays shuts the face, and limits the growth by assumption. A lack of deposition by the precursor alone, or a window's upper end, is therefore no sign that it's stable. In the other limit, if its carbon can also become graphite with no barrier, which may be too easy, the precursor alone still stops up to 650 °C in rev-vdW-DF2. Other residues, or fragments that don't reach bare C, can still shut the face, so that is no sign of stability either. Near or below the simulated amounts of Si*, DFT's layers rebuild the face or react, so their saturation is unsure, and a real face may go on reacting.", "rev-vdW-DF2": 0.0, "r²SCAN+rVV10": 0.0, "optB88-vdW": 0.0, "RPBE": 0.0}, {"member": "SiH3N(CH3)2", "note": "The precursor's carbon has no sink in the model's main runs, so any that stays shuts the face, and limits the growth by assumption. A lack of deposition by the precursor alone, or a window's upper end, is therefore no sign that it's stable. In the other limit, if its carbon can also become graphite with no barrier, which may be too easy, the precursor alone still stops up to 650 °C in rev-vdW-DF2. Other residues, or fragments that don't reach bare C, can still shut the face, so that is no sign of stability either. Near or below the simulated amounts of CHC* and Si*, DFT's layers rebuild the face or react, so their saturation is unsure, and a real face may go on reacting.", "rev-vdW-DF2": 0.0, "r²SCAN+rVV10": 0.0, "optB88-vdW": 0.0, "RPBE": 0.0}, {"member": "SiH4", "note": "The precursor's carbon has no sink in the model's main runs, so any that stays shuts the face, and limits the growth by assumption. A lack of deposition by the precursor alone, or a window's upper end, is therefore no sign that it's stable. In the other limit, if its carbon can also become graphite with no barrier, which may be too easy, the precursor alone still stops up to 650 °C in rev-vdW-DF2. Other residues, or fragments that don't reach bare C, can still shut the face, so that is no sign of stability either. Near or below the simulated amounts of Si*, DFT's layers rebuild the face or react, so their saturation is unsure, and a real face may go on reacting.", "rev-vdW-DF2": 0.0, "r²SCAN+rVV10": 0.0, "optB88-vdW": 0.0, "RPBE": 0.0}, {"member": "SiH4 and then H2", "note": "The precursor's carbon has no sink in the model's main runs, so any that stays shuts the face, and limits the growth by assumption. A lack of deposition by the precursor alone, or a window's upper end, is therefore no sign that it's stable. In the other limit, if its carbon can also become graphite with no barrier, which may be too easy, the precursor alone still stops up to 650 °C in rev-vdW-DF2. Other residues, or fragments that don't reach bare C, can still shut the face, so that is no sign of stability either. Near or below the simulated amounts of Si*, DFT's layers rebuild the face or react, so their saturation is unsure, and a real face may go on reacting.", "rev-vdW-DF2": 0.0, "r²SCAN+rVV10": 0.0, "optB88-vdW": 0.0, "RPBE": 0.0}, {"member": "SiHCl3 and then H2", "note": "The precursor's carbon has no sink in the model's main runs, so any that stays shuts the face, and limits the growth by assumption. A lack of deposition by the precursor alone, or a window's upper end, is therefore no sign that it's stable. In the other limit, if its carbon can also become graphite with no barrier, which may be too easy, the precursor alone still stops up to 650 °C in rev-vdW-DF2. Other residues, or fragments that don't reach bare C, can still shut the face, so that is no sign of stability either. ", "rev-vdW-DF2": 0.0, "r²SCAN+rVV10": 0.0, "optB88-vdW": 0.0, "RPBE": 0.0}], "agreement": {"margin": 25.0, "all methods but RPBE": {"on_each_member's_sign": {"agree": 0, "disagree": 0, "too_close_to_tell": 11}, "on_each_pair's_order": {"agree": 0, "disagree": 0, "too_close_to_tell": 55}}, "all methods": {"on_each_member's_sign": {"agree": 0, "disagree": 0, "too_close_to_tell": 11}, "on_each_pair's_order": {"agree": 0, "disagree": 0, "too_close_to_tell": 55}}, "r²SCAN+rVV10 against rev-vdW-DF2": {"on_each_member's_sign": {"agree": 0, "disagree": 0, "too_close_to_tell": 11}, "on_each_pair's_order": {"agree": 0, "disagree": 0, "too_close_to_tell": 55}, "mean_difference": 0.0, "mean_absolute_difference_as_percent_of_the_mean_size": null, "mean_absolute_difference_in_changes_between_members_as_percent_of_their_mean_size": null}, "optB88-vdW against rev-vdW-DF2": {"on_each_member's_sign": {"agree": 0, "disagree": 0, "too_close_to_tell": 11}, "on_each_pair's_order": {"agree": 0, "disagree": 0, "too_close_to_tell": 55}, "mean_difference": 0.0, "mean_absolute_difference_as_percent_of_the_mean_size": null, "mean_absolute_difference_in_changes_between_members_as_percent_of_their_mean_size": null}, "RPBE against rev-vdW-DF2": {"on_each_member's_sign": {"agree": 0, "disagree": 0, "too_close_to_tell": 11}, "on_each_pair's_order": {"agree": 0, "disagree": 0, "too_close_to_tell": 55}, "mean_difference": 0.0, "mean_absolute_difference_as_percent_of_the_mean_size": null, "mean_absolute_difference_in_changes_between_members_as_percent_of_their_mean_size": null}}}]}